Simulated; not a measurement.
{"reaction": "SnCl4 + Al(CH3)3 → Sn(CH3)Cl3 + Al(CH3)2Cl", "what": "Exchange of ligands in the gas: Cl on Sn changes places with CH3 on the Al of Al(CH3)3.", "about": "One reaction of two uncharged molecules in the gas. The first is a precursor for atomic layer or chemical vapour deposition, a fragment of one or the product of its earlier exchanges, and the other a co-reactant, etchant, by-product or radical that it may meet. Such reactions run where doses overlap, and are only analogues of those on a surface. The reaction was listed by rule, so the same pair may react faster in another way, and its molecules may never have been made. Each is taken as a monomer, though some, such as BH3 and many of Al's, dimerise. Formulas show which atoms are joined, and no multiple bonds.", "method": {"program": "PySCF 2.15.1, in Gaussian basis sets with density fitting. Elements beyond Kr have scalar-relativistic core potentials, and lighter ones no relativity.", "search": "The learned potential OrbMol-v2 searched each molecule's shapes, conformers and spins. It sought the path from random guesses with the bonds half made, and by drawing the free molecules together, and followed each saddle down on both sides. Isomers of one complex are taken to interconvert freely.", "structures": "The lowest few forms of each molecule and the lowest path's saddles were relaxed in ωB97X-D3(BJ), in def2-TZVP with def2-SVP on C and H. So were that path's intermediates, and the reactants' complex and the deepest one where the potential binds them by over 34 kJ/mol, in one whole spin. That functional also gave the harmonic vibrations (by finite differences), the dipoles, the Mayer bond orders and the Hirshfeld charges, whose free atoms are spherical, spin-restricted Hartree–Fock ones.", "energies": "Single points on those structures in def2-TZVPD, with no counterpoise correction. ωB97M-V is the main method, and each molecule has the spin that is lowest in it. Open shells are unrestricted, and so is a singlet saddle, pair's complex or molecule with a partly filled d shell, where ωB97X-D3(BJ) finds that lower. Those states were tested for stability only in that functional, from which the others start. The d⁰ molecules of Cr, Ru and Os were tested too, unless a doubt says otherwise, but are taken as open shells only where all four functionals prefer that by 8 kJ/mol or more, since exact exchange favours it. Other singlet molecules are restricted and untested. r²SCAN has no exact exchange, and usually puts barriers too low. Spin–orbit coupling is left out, but for the levels of free O, OH and halogen atoms, which are from separate first-order PBE0 runs in our DFT code.", "CCSD(T)": "On restricted Hartree–Fock orbitals with a frozen core, in def2-TZVPP, plus MP2's change on going to def2-QZVPP. It isn't extrapolated to a complete basis. Transition metals' outer s and p shells, and the d shells of Ga to Br and In to I, are correlated in these valence bases with no counterpoise correction, which overbinds their saddles and complexes (by up to 26 kJ/mol, or 39%, in a few tests in MP2).", "thermal_terms": "Ideal gases at 1 bar, of rigid rotors with unscaled harmonic vibrations, each in one conformer. The entropy of modes under about 100 cm⁻¹ is damped by Grimme's formula. All the methods share these terms.", "rates": "Transition-state theory from the free reactants over each saddle, with Eckart's tunnelling. That is in series with their meeting, as hard spheres 5 Å across, and with the products' parting, by detailed balance with such a meeting (or for a single product, with its falling apart at kT/h). They're forward rates, in the limit of high pressure, with any complex in a steady state. An error of 10 kJ/mol changes one eightfold at 300 °C. The shared entropies' error can be tenfold too, and isn't in the spread."}, "known_errors": ["Against measurements on small molecules, ωB97M-V missed three of our five marks. Its reaction enthalpies are off by 7 kJ/mol on average (8%) in 27 cases with no transition metal, which passed, and by 20 (24%) in 14 with one, which missed. Its 16 rates of abstraction are off threefold on average, which passed. Its 12 other rates are off twentyfold, and their changes between like cases by 106%, which missed. The worst are its only two of transition metals: Ti(NMe2)4 with NH3 is ten million times too slow, for no known reason, and Fe(CO)4 with H2, which changes spin, 20,000 times too fast. Its 20 activation energies are off by 7 kJ/mol (42%), which missed. In that order CCSD(T), which lacks that Ti case, is off by 6%, 16%, elevenfold, eightfold and 21%. Four more cases have no calculated rate. Nearly all the rates are of silanes and germanes, and none is of Mo, W, Ru, Rh or Ir, nor of an exchange between centres, a silylation, an addition to an oxo or a transfer of O.", "In 47 random cases with a rate, most of them small, a separate search from other random starts gave one over ten times higher in 1 (2%), by 300,000 times, and over ten times lower in 2.", "DFT refines only the potential's lowest saddle for a stage, unless that fails. "], "molecules": {"SnCl4": {"spin": "singlet", "reacting_bonds": ["Sn–Cl 2.28 Å, order 1.04"], "charges_e": ["Sn +0.56"], "dipole_D": 0.02, "symmetry_number": 12}, "Al(CH3)3": {"spin": "singlet", "reacting_bonds": ["Al–C 1.96 Å, order 1.05"], "dipole_D": 0.01, "symmetry_number": 6}, "Sn(CH3)Cl3": {"spin": "singlet", "reacting_bonds": ["Sn–C 2.10 Å, order 1.08"], "charges_e": ["Sn +0.56"], "dipole_D": 3.38, "symmetry_number": 3}, "Al(CH3)2Cl": {"spin": "singlet", "reacting_bonds": ["Al–Cl 2.11 Å, order 1.14"], "charges_e": ["Al +0.58"], "dipole_D": 2.18, "symmetry_number": 2}}, "reaction_enthalpy_at_298_K_kJ_mol": {"ωB97M-V": -105.7, "PW6B95-D3(BJ)": -104.9, "PBE0-D3(BJ)": -105.4, "r²SCAN-D4": -105.8, "CCSD(T)": -108.6, "range": "3.7 kJ/mol, 3% of their mean size", "signs": "agree"}, "of_which_zero_point_kJ_mol": 4.6, "reaction_entropy_at_298_K_J_mol_K": 18.7, "ωB97M-V_reaction_free_energy_at_1_bar_kJ_mol": {"100 °C": -112.8, "200 °C": -114.7, "300 °C": -116.7, "400 °C": -118.6}, "paths": [{"whole_spin": "singlet", "tries": 128, "path": "The lowest found. A lower one may exist.", "stages": [{"saddle_between": "the reactants' complex and the products' complex, by descents in DFT", "imaginary_mode_cm-1": "91i", "enthalpy_over_the_free_reactants_at_298_K_kJ_mol": {"ωB97M-V": -8.8, "PW6B95-D3(BJ)": -12.5, "PBE0-D3(BJ)": -11.3, "r²SCAN-D4": -10.7, "CCSD(T)": -6.7, "range": "5.8 kJ/mol, 58% of their mean size", "signs": "agree"}, "of_which_zero_point_kJ_mol": 6.8, "entropy_at_298_K_J_mol_K": -176.1, "parting": ["Sn–Cl 2.34 Å, order 0.82", "Al–C 2.00 Å, order 0.88"], "forming": ["Sn–C 2.92 Å, order 0.23", "Al–Cl 2.49 Å, order 0.35"], "charge_on_the_first_reactants_atoms_e": 0.16, "structure_Å": "Sn 0.00 0.00 0.00; Cl 0.32 2.23 0.34; Cl 1.80 -1.35 -0.31; Cl -0.77 -0.68 2.06; Cl -1.89 -0.63 -1.22; Al -1.05 0.79 -3.08; C -1.98 2.46 -2.68; H -1.63 3.27 -3.34; H -3.06 2.36 -2.84; H -1.83 2.81 -1.64; C -1.54 -0.34 -4.60; H -1.07 -1.33 -4.55; H -1.22 0.12 -5.55; H -2.63 -0.49 -4.66; C 0.91 0.69 -2.69; H 1.51 1.15 -1.90; H 1.34 -0.29 -2.94; H 1.12 1.35 -3.56"}], "lowest_complexes_found": [{"what": "the products' complex", "enthalpy_over_the_free_reactants_at_298_K_kJ_mol": {"ωB97M-V": -157.4, "PW6B95-D3(BJ)": -158.8, "PBE0-D3(BJ)": -158.6, "r²SCAN-D4": -157.8, "range": "1.4 kJ/mol, 1% of their mean size", "signs": "agree"}, "entropy_at_298_K_J_mol_K": -155.2, "parting": ["Sn–Cl 2.90 Å, order 0.30", "Al–C 4.21 Å, order 0.00"], "forming": ["Sn–C 2.10 Å, order 1.10", "Al–Cl 2.20 Å, order 0.82"], "other_bonds_between_the_two": ["Cl–Al 2.40 Å, order 0.47"], "charge_on_the_first_reactants_atoms_e": -0.06}]}], "rates": {"°C": [100, 200, 300, 400], "log10_rate_constant_cm3_per_molecule_and_s": {"ωB97M-V": [-14.4, -14.4, -14.4, -14.4], "PW6B95-D3(BJ)": [-13.9, -14.0, -14.1, -14.1], "PBE0-D3(BJ)": [-14.0, -14.1, -14.2, -14.2], "r²SCAN-D4": [-14.1, -14.2, -14.3, -14.2], "CCSD(T)": [-14.7, -14.7, -14.6, -14.5], "range": [0.8, 0.7, 0.5, 0.4]}, "ωB97M-V_log10_chance_per_collision": [-4.8, -4.9, -5.0, -5.0], "ωB97M-V_limited_at_300_°C_by": "a saddle", "ωB97M-V_tunnelling_factor_at_the_highest_saddle": [1.0, 1.0, 1.0, 1.0]}, "doubts": ["Some of these results are doubtful; see the notes after them."], "notes_on_the_results": {"doubts": ["Its highest saddle lies below the free reactants in electronic energy, where transition-state theory overstates the rate. No barrier was sought on the way into the complex before it."]}, "run_times": ["search over shapes, conformers and spins, with the learned potential OrbMol-v2, 4 runs (5 to 13 atoms): 13 to 28 s each on 4 vCPUs (AMD EPYC, Intel Xeon).", "ωB97X-D3(BJ) relaxations and vibrations, and single points in four functionals, in PySCF, 2 runs (5 to 8 atoms): 148 to 289 s each on 8 vCPUs (Intel Xeon).", "ωB97X-D3(BJ) relaxations and vibrations, and single points in four functionals, in PySCF, 2 runs (10 to 13 atoms): 141 to 320 s each on 4 vCPUs (AMD EPYC).", "search for a reaction's path, with the learned potential OrbMol-v2, 2 runs (18 atoms): 449 to 455 s each on 16 vCPUs (AMD EPYC).", "ωB97X-D3(BJ) saddle search and vibrations, and single points in four functionals, in PySCF (18 atoms): 2,752 s on 16 vCPUs (AMD EPYC).", "ωB97X-D3(BJ) relaxation of a complex, its vibrations, and single points in four functionals, in PySCF (18 atoms): 1,951 s on 16 vCPUs (Intel Xeon).", "CCSD(T) in a triple-zeta basis, and MP2 in that and a quadruple-zeta one, in PySCF (18 atoms): 6,560 s on 32 vCPUs (AMD EPYC).", "CCSD(T) in a triple-zeta basis, and MP2 in that and a quadruple-zeta one, in PySCF, 4 runs (5 to 13 atoms): 167 to 520 s each on 8 vCPUs (AMD EPYC)."]}